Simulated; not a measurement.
{"series": "Pairs of N on a site of O with a defect between the sites in β-Ga2O3, at the charge 0", "what_changes": "the partner", "about": "These values are gathered from the members' own records, and the series may have further members that aren't given here. A pair of members is compared in the methods that have both. The methods disagree on it if two put it in opposite orders, each by more than any stated margin, and it's otherwise too close to tell if one is within that margin. Signs are counted likewise. A percentage is null where the mean size is within the margin. Agreement between methods doesn't show that they're right.", "quantities": [{"quantity": "the relaxation volume, in Å³", "methods_and_checks": ["Plane-wave PAW DFT, from supercells' stresses, with each method on its own lattice. Against measurements, and as a share of their mean size, HSE06 missed the volumes of 12 dopants in Si, Ge, GaAs and diamond by 20% on average, the pressure shifts of 16 levels in Si, Ge, GaAs and InP by 19%, and the traceless dipoles of 6 defects in Si and diamond by 26%, with every clear sign right. Most of those levels' shifts are largely the band's own. No other host was checked, and so no oxide or nitride."], "members": [{"member": "an interstitial Ga", "HSE06": 21.9, "DD-r²SCAN": 21.1, "r²SCAN": 21.6}, {"member": "an interstitial H", "HSE06": 3.1, "DD-r²SCAN": 3.0, "r²SCAN": 3.1}, {"member": "an interstitial Li", "HSE06": 8.8, "DD-r²SCAN": 8.9, "r²SCAN": 9.3}], "agreement": {"margin": 0.7, "all methods": {"on_each_member's_sign": {"agree": 3, "disagree": 0}, "on_each_pair's_order": {"agree": 3, "disagree": 0}}, "DD-r²SCAN against HSE06": {"on_each_member's_sign": {"agree": 3, "disagree": 0}, "on_each_pair's_order": {"agree": 3, "disagree": 0}, "mean_difference": -0.267, "mean_absolute_difference_as_percent_of_the_mean_size": 3.0, "mean_absolute_difference_in_changes_between_members_as_percent_of_their_mean_size": 4.8}, "r²SCAN against HSE06": {"on_each_member's_sign": {"agree": 3, "disagree": 0}, "on_each_pair's_order": {"agree": 3, "disagree": 0}, "mean_difference": 0.0667, "mean_absolute_difference_as_percent_of_the_mean_size": 2.4, "mean_absolute_difference_in_changes_between_members_as_percent_of_their_mean_size": 4.3}}}]}